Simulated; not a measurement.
{"series": "Ordered monolayers: R = 1H,1H,2H,2H-perfluorodecyl; bare TiN(100); 3.74 molecules per nm²", "what_changes": "the head", "about": "These values are gathered from the members' own records, and the series may have further members that aren't given here. A pair of members is compared in the methods that have both. The methods disagree on it if two put it in opposite orders, each by more than any stated margin, and it's otherwise too close to tell if one is within that margin. Signs are counted likewise. A percentage is null where the mean size is within the margin. Agreement between methods doesn't show that they're right.", "quantities": [{"quantity": "the energy of the equation, per molecule, in eV", "methods_and_checks": ["Plane-wave PAW DFT in VASP 6.6.1, at 0 K with no vibrations. rev-vdW-DF2 relaxed the structures, and r²SCAN+rVV10, optB88-vdW and BEEF-vdW are single points on those. These calculations missed our marks against measured monolayers, as their changes of work function are off by 69 to 87%, mostly too negative, and their energies are unchecked. A second, harder search of 55 random layers found a packing over 0.1 eV lower for 3 of them, by up to 0.3 eV (16%). It moved their changes of work function, which depend strongly on the packing, by about 0.14 eV (12%) on average, and by up to 1.6 eV."], "members": [{"member": "R–COOH → RCOO* + ½ H₂", "rev-vdW-DF2": -2.8, "r²SCAN+rVV10": -3.33, "optB88-vdW": -3.5, "BEEF-vdW": -2.8}, {"member": "R–C≡CH → RCC* + ½ H₂", "rev-vdW-DF2": -0.94, "r²SCAN+rVV10": -1.27, "optB88-vdW": -1.53, "BEEF-vdW": -1.08}, {"member": "R–NH₂ → RNH₂*", "rev-vdW-DF2": -1.52, "r²SCAN+rVV10": -1.78, "optB88-vdW": -2.04, "BEEF-vdW": -1.45}, {"member": "R–OH → RO* + ½ H₂", "rev-vdW-DF2": -1.89, "r²SCAN+rVV10": -2.28, "optB88-vdW": -2.55, "BEEF-vdW": -2.05}, {"member": "R–PO(OH)₂ → RPO₃* + H₂", "rev-vdW-DF2": -3.58, "r²SCAN+rVV10": -4.22, "optB88-vdW": -4.36, "BEEF-vdW": -3.47}, {"member": "R–PO(OH)₂ → RPO₃H* + ½ H₂", "rev-vdW-DF2": -3.57, "r²SCAN+rVV10": -4.02, "optB88-vdW": -4.25, "BEEF-vdW": -3.41}, {"member": "R–SH → RS* + ½ H₂", "rev-vdW-DF2": -1.77, "r²SCAN+rVV10": -2.1, "optB88-vdW": -2.34, "BEEF-vdW": -1.72}, {"member": "R–SO₃H → RSO₃* + ½ H₂", "rev-vdW-DF2": -3.36, "r²SCAN+rVV10": -3.86, "optB88-vdW": -4.07, "BEEF-vdW": -3.35}], "agreement": {"margin": 0.1, "all methods": {"on_each_member's_sign": {"agree": 8, "disagree": 0}, "on_each_pair's_order": {"agree": 26, "disagree": 0, "too_close_to_tell": 2}}, "r²SCAN+rVV10 against rev-vdW-DF2": {"on_each_member's_sign": {"agree": 8, "disagree": 0}, "on_each_pair's_order": {"agree": 27, "disagree": 0, "too_close_to_tell": 1}, "mean_difference": -0.429, "mean_absolute_difference_as_percent_of_the_mean_size": 17.7, "mean_absolute_difference_in_changes_between_members_as_percent_of_their_mean_size": 12.3}, "optB88-vdW against rev-vdW-DF2": {"on_each_member's_sign": {"agree": 8, "disagree": 0}, "on_each_pair's_order": {"agree": 27, "disagree": 0, "too_close_to_tell": 1}, "mean_difference": -0.651, "mean_absolute_difference_as_percent_of_the_mean_size": 26.8, "mean_absolute_difference_in_changes_between_members_as_percent_of_their_mean_size": 8.3}, "BEEF-vdW against rev-vdW-DF2": {"on_each_member's_sign": {"agree": 8, "disagree": 0}, "on_each_pair's_order": {"agree": 26, "disagree": 0, "too_close_to_tell": 2}, "mean_difference": 0.0125, "mean_absolute_difference_as_percent_of_the_mean_size": 3.6, "mean_absolute_difference_in_changes_between_members_as_percent_of_their_mean_size": 10.9}}}, {"quantity": "the change of work function, in eV"}]}